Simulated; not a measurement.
{"formula": "Cr2CN", "space_group": "Pmm2", "property": "magnetic ground state among collinear orders", "method": {"name": "r²SCAN", "program": "dft", "known_error": "On metals of V to Ni other than oxides and halides in our tests, it told rightly whether a magnet has a net moment or is an antiferromagnet in 82 of 96, made strong magnets' net moments 14% too large on average, and gave moments to 13 of 22 that have no magnetic order. Its competing phases and elements may have used any of our builds. Put on one zero, their energies agreed within 0.13 meV per atom in nine of ten, but about one magnetic run in fifty ended in another state."}, "notes": ["The moments are spins alone, and a site's is that within a sphere whose radius is about 0.4 of its atom's shortest bond.", "A label such as Cr1 counts that element's sites, in the structure's order.", "Plain r²SCAN's moments in the antiferromagnetic metals that we tested were about right where the measured ones are large, but 1 to 2 μB too high where those are about 2 μB or less. Plain r²SCAN also gives moments, small or large, to many metals that have no magnetic order."], "caution": "Some of these results are doubtful; see the notes after them.", "values": {"magnetic_order": "antiferromagnetic", "kind_of_order_is_decided_in_this_method": false, "net_moment_μB_per_formula_unit": 0.0, "site_moments_μB": {"Cr1": [0.7, -0.7], "C": [0.06, -0.06]}, "list_of_orders": [{"order": "the ground state's order (spins opposed in none of the Cr1–Cr1 pairs at 2.58 Å, all at 2.68 Å, all at 3.72 Å and all at 4.65 Å)", "energy_meV_per_magnetic_atom": -2.5}, {"order": "parallel spins (0.5 μB on Cr)", "energy_meV_per_magnetic_atom": 0}, {"order": "spins opposed in all of the Cr1–Cr1 pairs at 2.58 Å, all at 2.68 Å, none at 3.72 Å and all at 4.65 Å (0.3 μB on Cr)", "energy_meV_per_magnetic_atom": 6.7}, {"order": "spins opposed in none of the Cr1–Cr1 pairs at 2.58 Å, none at 2.68 Å, none at 3.72 Å and all at 4.65 Å (0.2 μB on Cr)", "energy_meV_per_magnetic_atom": 8.1}]}, "structure": {"cell": {"a": 2.58, "b": 2.691, "c": 4.645}, "sites": [["Cr", "1a", 0, 0, 0], ["Cr", "1b", 0, 0.5, 0.4965], ["C", "1c", 0.5, 0, 0.6645], ["N", "1d", 0.5, 0.5, 0.1657]], "relaxed_in": "r²SCAN", "starting_structure": "a guess, made by putting other elements into another crystal's structure, and relaxing or resizing it with learned potentials"}, "ground_state": {"method": "r²SCAN", "program": "dft", "energy_above_hull_meV_per_atom": 170}, "notes_on_the_results": {"notes": ["By their coarse meshes of k-points, the list's energies can be several meV off.", "The magnetic order is undecided, since the lowest states are too close to rank with confidence. One of them has a net moment of 0.4 μB per formula unit, and the values are for another. Spins are parallel out to 2.58 Å, and opposed in all of the Cr1–Cr1 pairs at 2.69 Å and in all at 3.73 Å. The spins form alternating (011) layers, 2.3 Å apart.", "This is the lowest state found from 18 collinear starts. The list's distances and energies, per magnetic atom, are from rougher runs with fewer k-points, on the structure relaxed from parallel spins. With the two compared states relaxed and with the full k-points, this state lies 3.7 meV per magnetic atom below parallel spins. The list leaves out the state without moments, which lies at +9.0. The atoms that count as magnetic here are half of the Cr."]}}